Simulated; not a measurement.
{"material": "F-43m CdS(110) on P4/nmm AgLaOS(102)", "family": "junctions of semiconductors and insulators", "design": {"substrate": "AgLaOS", "film": "CdS F-43m", "fit": 1}, "method": "One abrupt interface between two stoichiometric slabs in vacuum, at 0 K, with the film strained to the substrate. Indices are on the axes of each space group's standard setting. Each crystal was relaxed beforehand in r²SCAN+rVV10 in VASP. The learned potential PET-MAD ranked its faces and endings, and with D3 chose the arrangement, and but for magnetic metals and some other magnets set the film's thinning and inner displacements and each slab's far face, which DFT holds as they are. r²SCAN+rVV10 in our DFT code (PAW, 480 eV, dipole correction) relaxed up to 6 Å on each side of the interface, and the same atoms of each slab alone, for up to three pairs of endings. The values are those of the pair with the highest work of separation less the cost of its two cuts, which is the potential's less what the bare slabs gain in DFT. Band edges are those of the unstrained bulk crystals in HSE06, plus any spin–orbit shift from r²SCAN in VASP, lined up by the atoms' potentials in each slab's middle, and followed to the interface along any field there.", "check_against_measurements": {"summary": "The valence offsets were compared with published measurements on 103 pairs, whatever face was measured, and the conduction offsets on 40, many of them derived from measured gaps. They were 0.91 and 0.93 eV off (root mean square). Half of the valence offsets were within 0.38 eV, but 19 missed by over 1 eV, and the worst by 3.9 eV. Sorted afterwards, those with a face that is said to be made neutral by a partly filled plane, or with a warning of a field, did no better than predicting no change, and those with a gap of over 6 eV were about 1.2 eV off. The work and the dipole are unchecked. About a fifth of the library was added after this comparison: most of its magnets, ordered alloys and semimetals, every crystal of over 24 atoms, and those with Pr, Nd or a noble gas.", "properties": {"valence offset": {"bar": "missed, with a mean error in a change of 0.92 eV, against a bar of 0.35 and 1.76 for predicting no change", "least_change_taken_as_resolved": "0.95 eV"}, "conduction offset": {"bar": "missed, with a mean error in a change of 0.70 eV, against a bar of 0.35 and 1.42 for predicting no change", "least_change_taken_as_resolved": "0.95 eV"}}}, "known_limit": "Our DFT code often warns that a k-mesh, which is shifted off Γ, lacks the crystal's symmetry. For 107 bulk crystals with that warning, the HSE06 gaps were within 0.1 eV of VASP's. Its effect on the slabs is untested.", "warnings": ["Nothing tests how far the two crystals would react in time, or whether this interface could be grown. Other faces, endings or oxygen contents can give very different values."], "substrate": {"formula": "AgLaOS", "space_group": "P4/nmm", "lattice_lengths_A": [4.052, 4.052, 9.009], "face": "(102)", "cells_in_the_ending": 1, "outer_planes_before_relaxing": "AgO, S at 0.3 Å, La₂ at 0.8 Å, S at 1.2 Å", "on_the_relaxed_bare_face": "each element's outermost atom lies at a depth of 0.0 Å for O, 0.3 Å for S, 0.3 Å for Ag and 0.7 Å for La", "hse06_gap_eV": 2.39, "r2scan_rvv10_gap_without_spin_orbit_coupling_eV": 1.77, "spin_orbit_coupling_included": true, "bare_ionisation_energy_eV": 5.26, "bare_electron_affinity_eV": 2.87}, "film": {"formula": "CdS", "space_group": "F-43m", "lattice_lengths_A": [5.862, 5.862, 5.862], "face": "(110)", "cells_in_the_ending": 1, "outer_planes_before_relaxing": "CdS, CdS at 2.1 Å", "on_the_relaxed_bare_face": "each element's outermost atom lies at a depth of 0.0 Å for S and 0.7 Å for Cd", "note": "The lattice lengths are the unstrained crystal's, and the bare levels the strained film's.", "hse06_gap_eV": 2.11, "r2scan_rvv10_gap_without_spin_orbit_coupling_eV": 1.5, "spin_orbit_coupling_included": true, "bare_ionisation_energy_eV": 6.72, "bare_electron_affinity_eV": 4.61}, "fit": "2 cells of CdS(110) on 1 of AgLaOS(102), with [1-10] along [010], in 49.1 Å² and 92 atoms; the film is strained by +3.4% and −2.2% in the plane and −1.1% along its normal", "values": {"valence_offset_eV": -0.48, "conduction_offset_eV": -0.77, "work_of_separation_J_per_m2": 0.81, "shortest_distance_across_A": 2.25, "interface_dipole_eV": 0.97, "alignment": "staggered (type II), with the lower conduction edge in CdS and the higher valence edge in AgLaOS"}, "standard_errors": {}, "definitions": {"valence_offset_eV": "The film's valence edge less the substrate's.", "conduction_offset_eV": "The film's conduction edge less the substrate's.", "work_of_separation_J_per_m2": "The energy to part the interface into two relaxed slabs, with the film still strained.", "shortest_distance_across_A": "The shortest distance between an atom of the substrate and one of the film.", "interface_dipole_eV": "How far joining raises the film's levels against the substrate's, from where a common vacuum level puts them."}, "search": ["the learned potential PET-MAD, with D3's dispersion, relaxed 32 placings, and has a work of separation of 0.81 J/m² for this one", "AgLaOS ends, before relaxing and in one cell of its face, in AgO, S at 0.3 Å, La₂ at 0.8 Å, S at 1.2 Å", "CdS ends, before relaxing and in one cell of its face, in CdS, CdS at 2.1 Å"], "other_endings": [], "bonding": "shortest distance across 2.25 Å (Cd–O, the film's atom first); contacts within 1.17 times their covalent radii and 0.7 Å of both atoms' shortest: Cd–O 2.0 per nm² at 2.25 Å, Cd–S 2.0 per nm² at 2.66 Å, Cd–Ag 2.0 per nm² at 3.10 Å, S–La 6.1 per nm² at 3.13–3.26 Å", "structure": {"cell_A": [[4.052, 0.0, 0.0], [0.0, 12.118, 0.0], [0.0, 0.0, 53.76]], "symbols": "Ag O S La La S Ag O Ag O S La La S Ag O Ag O S La La S Ag O Ag O S La La S Ag O Ag O S La La S Ag O Ag O S La La S Ag O Cd S Cd S Cd S Cd S Cd S Cd S Cd S Cd S Cd S Cd S Cd S Cd S Cd S Cd S Cd S Cd S Cd S Cd S Cd S Cd S Cd S Cd S", "substrate_atoms": 48, "positions_from_the_learned_potential_A": [[0.0, 10.71, 7.67], [0.0, 4.63, 7.38], [0.0, 1.23, 7.64], [4.05, 6.86, 8.11], [2.02, 3.72, 8.11], [2.03, 9.27, 8.23], [2.03, 0.14, 8.82], [2.03, 5.94, 8.86], [4.05, 1.32, 10.33], [0.0, 7.31, 10.37], [0.0, 3.93, 10.68], [4.05, 9.61, 11.01], [2.03, 6.4, 11.21], [2.03, 12.06, 11.49], [2.02, 2.6, 11.85], [2.03, 8.68, 11.82], [0.0, 3.99, 13.33], [0.0, 10.05, 13.33], [0.0, 6.64, 13.68], [0.0, 0.2, 14.01], [2.03, 9.13, 14.15], [2.03, 2.7, 14.49], [2.03, 5.34, 14.84], [2.03, 11.4, 14.84], [0.0, 6.7, 16.34], [0.0, 0.64, 16.34], [0.0, 9.35, 16.69], [0.0, 2.91, 17.03], [2.03, 11.84, 17.17], [2.03, 5.41, 17.51], [2.03, 8.05, 17.85], [2.03, 1.99, 17.85], [4.05, 9.3, 19.4], [4.05, 3.37, 19.35], [4.05, 12.06, 19.59], [4.05, 5.63, 20.06], [2.02, 2.42, 20.16], [2.03, 8.09, 20.62], [2.03, 10.82, 20.65], [2.02, 4.69, 20.87], [4.05, 12.03, 22.3], [4.05, 6.04, 22.44], [4.05, 2.57, 22.73], [4.05, 8.25, 23.28], [2.02, 5.02, 23.17], [2.02, 10.79, 23.29], [2.02, 1.37, 23.72], [2.02, 7.29, 24.09], [2.01, 5.41, 45.71], [4.04, 4.21, 46.38], [4.04, 2.79, 44.32], [2.01, 1.27, 44.14], [2.01, 5.8, 42.1], [4.03, 4.28, 42.19], [4.03, 2.82, 40.11], [2.01, 1.29, 40.11], [2.01, 5.85, 38.06], [4.03, 4.32, 38.06], [4.03, 2.82, 36.01], [2.01, 1.29, 36.01], [2.01, 5.85, 33.96], [4.03, 4.32, 33.96], [4.03, 2.82, 31.91], [2.01, 1.29, 31.91], [2.02, 5.6, 30.04], [4.04, 4.11, 29.73], [4.05, 2.89, 27.43], [2.02, 1.26, 27.39], [2.03, 6.37, 26.16], [0.0, 4.78, 25.71], [2.01, 11.47, 45.71], [4.04, 10.27, 46.38], [4.04, 8.85, 44.32], [2.01, 7.33, 44.14], [2.01, 11.86, 42.1], [4.03, 10.34, 42.19], [4.03, 8.88, 40.11], [2.01, 7.35, 40.11], [2.01, 11.91, 38.06], [4.03, 10.38, 38.06], [4.03, 8.88, 36.01], [2.01, 7.35, 36.01], [2.01, 11.91, 33.96], [4.03, 10.38, 33.96], [4.03, 8.88, 31.91], [2.01, 7.35, 31.91], [2.01, 0.03, 29.71], [4.04, 10.64, 30.03], [4.05, 8.9, 28.26], [2.03, 7.42, 28.32], [2.03, 11.27, 25.91], [4.05, 9.79, 25.96]], "relaxed_positions_A": [[0.0, 10.71, 7.67], [0.0, 4.63, 7.38], [0.0, 1.23, 7.64], [4.05, 6.86, 8.11], [2.02, 3.72, 8.11], [2.03, 9.27, 8.23], [2.03, 0.14, 8.82], [2.03, 5.94, 8.86], [4.05, 1.32, 10.33], [0.0, 7.31, 10.37], [0.0, 3.93, 10.68], [4.05, 9.61, 11.01], [2.03, 6.4, 11.21], [2.03, 12.06, 11.49], [2.02, 2.6, 11.85], [2.03, 8.68, 11.82], [0.0, 3.99, 13.33], [0.0, 10.05, 13.33], [0.0, 6.64, 13.68], [0.0, 0.2, 14.01], [2.03, 9.13, 14.15], [2.03, 2.7, 14.49], [2.03, 5.34, 14.84], [2.03, 11.4, 14.84], [0.0, 6.7, 16.34], [0.0, 0.64, 16.34], [0.0, 9.35, 16.69], [0.0, 2.91, 17.03], [2.03, 11.84, 17.17], [2.03, 5.41, 17.51], [2.03, 8.05, 17.85], [2.03, 1.99, 17.85], [4.05, 9.28, 19.38], [4.05, 3.36, 19.36], [4.05, 12.05, 19.6], [4.05, 5.61, 20.08], [2.03, 2.4, 20.17], [2.03, 8.08, 20.63], [2.03, 10.74, 20.66], [2.03, 4.68, 20.89], [4.05, 11.98, 22.24], [4.05, 6.03, 22.46], [4.05, 2.55, 22.76], [4.05, 8.23, 23.3], [2.03, 4.99, 23.2], [2.02, 10.78, 23.31], [2.02, 1.3, 23.65], [2.02, 7.29, 24.12], [2.02, 5.42, 45.76], [4.05, 4.22, 46.43], [4.05, 2.8, 44.37], [2.02, 1.28, 44.19], [2.02, 5.82, 42.15], [4.04, 4.29, 42.24], [4.04, 2.83, 40.16], [2.02, 1.3, 40.16], [2.02, 5.86, 38.11], [4.04, 4.33, 38.11], [4.04, 2.83, 36.06], [2.02, 1.3, 36.06], [2.02, 5.86, 34.01], [4.04, 4.33, 34.01], [4.04, 2.83, 31.96], [2.02, 1.3, 31.96], [2.02, 5.61, 30.08], [4.04, 4.13, 29.78], [4.05, 2.9, 27.45], [2.02, 1.28, 27.46], [2.02, 6.4, 26.19], [-0.0, 4.81, 25.74], [2.02, 11.48, 45.76], [4.05, 10.28, 46.43], [4.05, 8.86, 44.37], [2.02, 7.34, 44.19], [2.02, 11.87, 42.15], [4.04, 10.35, 42.24], [4.04, 8.89, 40.16], [2.02, 7.36, 40.16], [2.02, 11.92, 38.11], [4.04, 10.39, 38.11], [4.04, 8.89, 36.06], [2.02, 7.36, 36.06], [2.02, 11.92, 34.01], [4.04, 10.39, 34.01], [4.04, 8.89, 31.96], [2.02, 7.36, 31.96], [2.02, 0.04, 29.75], [4.04, 10.65, 30.08], [4.05, 8.93, 28.29], [2.02, 7.45, 28.37], [2.02, 11.31, 25.92], [4.05, 9.83, 25.99]], "largest_force_eV_per_A": 0.053}, "run_times": ["structure search with the learned potential PET-MAD and D3 (92 atoms): 221 s on 16 vCPUs (AMD EPYC).", "r²SCAN+rVV10 potentials and edges of a bulk crystal in our DFT code, 2 runs (2 to 8 atoms): 13 s each on 16 vCPUs (Intel Xeon).", "HSE06 band edges of a bulk crystal in our DFT code, 2 runs (2 to 8 atoms): 7 to 17 s each on 16 vCPUs (Intel Xeon).", "r²SCAN+rVV10 relaxation of a slab in our DFT code, 3 runs (44 to 92 atoms): 40 to 370 s each on 16 vCPUs (AMD EPYC, Intel Xeon).", "r²SCAN+rVV10 single point of a slab in our DFT code, 3 runs (44 to 92 atoms): 26 to 117 s each on 16 vCPUs (AMD EPYC)."]}